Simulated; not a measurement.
{"series": "Core-level shifts of the host's atoms around an interstitial guest next to a vacancy of Sc in bixbyite Sc₂O₃", "what_changes": "the guest and the charge, and with them at times the shape or the kind of site", "about": "These values are gathered from the members' own records, and the series may have further members that aren't given here. A pair of members is compared in the methods that have both. The methods disagree on it if two put it in opposite orders, each by more than any stated margin, and it's otherwise too close to tell if one is within that margin. Signs are counted likewise. A percentage is null where the mean size is within the margin. Agreement between methods doesn't show that they're right.", "quantities": [{"quantity": "the O 1s shift of any O that is bonded to H, or else of the defect's own O, or else of the one whose bonds it changes most, or if our count of bonds finds none, of the one within 5.5 Å that has the largest initial-state shift, against its own site in the perfect crystal (or, if it's on none, the mean of the sites), in eV", "methods_and_checks": ["Each is a ΔSCF shift in VASP, with a whole core hole, on r²SCAN's structure in a cell of 160 sites, and is positive for a higher binding energy. A small v is a vacancy. This method missed its lab check: r²SCAN's shifts of hosts' atoms were a mean 56% off those measured for the same bonds at surfaces, at interfaces and in films, mostly too large at charged defects and too small at neutral ones, and its shifts of guests were 89% off. That of Si–H in silicon had the wrong sign, and no metal's line was checked."], "members": [{"member": "v_Sc–H_i(-2)", "note": "The O is on or near a site of its own, 1.0 Å from the nearest part of the defect, and has 1 H at 0.99 Å and 3 Sc at 2.17 to 2.23 Å. The empty site of Sc is of kind 2 of 2, which has 6 O at 2.08 to 2.16 Å in the perfect crystal. Another O shifts the other way, by -1.18 eV in r²SCAN.", "r²SCAN": 1.12, "HSE06": 1.12, "PBEsol": 0.99}, {"member": "v_Sc–H_i(0)", "note": "The O is on or near a site of its own, 1.0 Å from the nearest part of the defect, and has 1 H at 0.98 Å and 3 Sc at 2.15 to 2.24 Å. The empty site of Sc is of kind 2 of 2, which has 6 O at 2.08 to 2.16 Å in the perfect crystal.", "r²SCAN": 1.52, "HSE06": 1.53, "PBEsol": 1.39}], "agreement": {"margin": 0.1, "all methods": {"on_each_member's_sign": {"agree": 2, "disagree": 0}, "on_each_pair's_order": {"agree": 1, "disagree": 0}}, "HSE06 against r²SCAN": {"on_each_member's_sign": {"agree": 2, "disagree": 0}, "on_each_pair's_order": {"agree": 1, "disagree": 0}, "mean_difference": 0.005, "mean_absolute_difference_as_percent_of_the_mean_size": 0.4, "mean_absolute_difference_in_changes_between_members_as_percent_of_their_mean_size": 2.5}, "PBEsol against r²SCAN": {"on_each_member's_sign": {"agree": 2, "disagree": 0}, "on_each_pair's_order": {"agree": 1, "disagree": 0}, "mean_difference": -0.13, "mean_absolute_difference_as_percent_of_the_mean_size": 9.8, "mean_absolute_difference_in_changes_between_members_as_percent_of_their_mean_size": 0.0}}}]}